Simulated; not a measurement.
{"reaction": "H2O + cyclo[OSiH2OSiH2OSiH2OSiH2] → HOSiH2OSiH2OSiH2OSiH2OH", "site": "cyclo[OSiH2OSiH2OSiH2OSiH2] stands for a siloxane ring of four Si. The surface is silica.", "what": "Exchange, which opens the ring. It breaks H–O and Si–O, and makes H–O and Si–O.", "about": "In area-selective deposition, unwanted growth often starts at a few sites or flaws of the surface that should stay bare. This is one first reaction at such a site, of a precursor, a fragment of one, an inhibitor, a co-reactant or a by-product. The second reactant is a small molecule that stands for one site of a surface, and its other groups only cap the bonds that would go on into the solid. It's free in the gas, so it lacks the solid's stiffness, crowding and neighbouring sites, and a cap that bends round and binds can set a value or a trend. Each molecule is taken as a monomer, though some dimerise, as many of Al's do. The entropies and rates are those of two free molecules, so they don't give a chance of sticking to a surface. The reaction was listed by rule, so the same pair may react faster in another way, and its molecules may never have been made. A complex may be held by a cap, and needn't be the lowest. Formulas show which atoms were joined at the start, and no multiple bonds.", "method": {"program": "PySCF 2.15.1, in Gaussian basis sets with density fitting. Elements beyond Kr have scalar-relativistic core potentials, and lighter ones no relativity.", "search": "The learned potential OrbMol-v2 searched each molecule's shapes, conformers and spins. It sought the path from random guesses with the bonds half made, and by drawing the free molecules together, and followed each saddle down on both sides. Isomers of one complex are taken to interconvert freely.", "structures": "The lowest few forms of each molecule and the lowest path's saddles were relaxed in ωB97X-D3(BJ), in def2-TZVP with def2-SVP on C and H. So were that path's intermediates, and the reactants' complex and the deepest one where the potential binds them by over 34 kJ/mol, in one whole spin. That functional also gave the harmonic vibrations (by finite differences), the dipoles, the Mayer bond orders and the Hirshfeld charges, whose free atoms are spherical, spin-restricted Hartree–Fock ones.", "energies": "Single points on those structures in def2-TZVPD, with no counterpoise correction. ωB97M-V is the main method, and each molecule has the spin that is lowest in it. Open shells are unrestricted, and so is a singlet saddle, pair's complex or molecule with a partly filled d shell, where ωB97X-D3(BJ) finds that lower. Those states were tested for stability only in that functional, from which the others start. The d⁰ molecules of Cr, Ru and Os were tested too, unless a doubt says otherwise, but are taken as open shells only where all four functionals prefer that by 8 kJ/mol or more, since exact exchange favours it. Other singlet molecules are restricted and untested. r²SCAN has no exact exchange, and usually puts barriers too low. Spin–orbit coupling is left out, but for the levels of free O, OH and halogen atoms, which are from separate first-order PBE0 runs in our DFT code.", "CCSD(T)": "On restricted Hartree–Fock orbitals with a frozen core, in def2-TZVPP, plus MP2's change on going to def2-QZVPP. It isn't extrapolated to a complete basis. Transition metals' outer s and p shells, and the d shells of Ga to Br and In to I, are correlated in these valence bases with no counterpoise correction, which overbinds their saddles and complexes (by up to 26 kJ/mol, or 39%, in a few tests in MP2).", "thermal_terms": "Ideal gases at 1 bar, of rigid rotors with unscaled harmonic vibrations, each in one conformer. The entropy of modes under about 100 cm⁻¹ is damped by Grimme's formula. All the methods share these terms.", "rates": "Transition-state theory from the free reactants over each saddle, with Eckart's tunnelling. That is in series with their meeting, as hard spheres 5 Å across, and with the products' parting, by detailed balance with such a meeting (or for a single product, with its falling apart at kT/h). They're forward rates, in the limit of high pressure, with any complex in a steady state. An error of 10 kJ/mol changes one eightfold at 300 °C. The shared entropies' error can be tenfold too, and isn't in the spread."}, "known_errors": ["Against measurements on small molecules, ωB97M-V missed three of our five marks. Its reaction enthalpies are off by 7 kJ/mol on average (8%) in 27 cases with no transition metal, which passed, and by 20 (24%) in 14 with one, which missed. Its 16 rates of abstraction are off threefold on average, which passed. Its 12 other rates are off twentyfold, and their changes between like cases by 106%, which missed. The worst are its only two of transition metals: Ti(NMe2)4 with NH3 is ten million times too slow, for no known reason, and Fe(CO)4 with H2, which changes spin, 20,000 times too fast. Its 20 activation energies are off by 7 kJ/mol (42%), which missed. In that order CCSD(T), which lacks that Ti case, is off by 6%, 16%, elevenfold, eightfold and 21%. Four more cases have no calculated rate. Nearly all the rates are of silanes and germanes, and none is of Mo, W, Ru, Rh or Ir, nor of an exchange between centres, a silylation, an addition to an oxo or a transfer of O.", "In 47 random cases with a rate, most of them small, a separate search from other random starts gave one over ten times higher in 1 (2%), by 300,000 times, and over ten times lower in 2.", "DFT refines only the potential's lowest saddle for a stage, unless that fails. ", "No site's model was checked against a measurement on a surface. So a small difference between two sites may be chance."], "molecules": {"H2O": {"spin": "singlet", "reacting_bonds": ["H–O 0.96 Å, order 1.00"], "dipole_D": 2.05, "symmetry_number": 2}, "cyclo[OSiH2OSiH2OSiH2OSiH2]": {"spin": "singlet", "reacting_bonds": ["Si–O 1.63 Å, order 1.12"], "charges_e": ["Si +0.50"], "dipole_D": 0.0, "symmetry_number": 4}, "HOSiH2OSiH2OSiH2OSiH2OH": {"spin": "singlet", "reacting_bonds": ["H–O 0.97 Å, order 0.92", "Si–O 1.66 Å, order 1.12"], "charges_e": ["Si +0.49"], "dipole_D": 2.35, "symmetry_number": 1}}, "the_parted_bond_in_the_product": "H–O 2.02 Å, order 0.03", "reaction_enthalpy_at_298_K_kJ_mol": {"ωB97M-V": -6.0, "PW6B95-D3(BJ)": -6.6, "PBE0-D3(BJ)": -6.0, "r²SCAN-D4": -6.7, "CCSD(T)": -1.3, "range": "5.4 kJ/mol, of values near zero", "signs": "too near zero to tell"}, "of_which_zero_point_kJ_mol": 8.9, "reaction_entropy_at_298_K_J_mol_K": -128.1, "ωB97M-V_reaction_free_energy_at_1_bar_kJ_mol": {"100 °C": 42.0, "200 °C": 55.1, "300 °C": 67.9, "400 °C": 80.6}, "paths": [{"whole_spin": "singlet", "tries": 128, "path": "The lowest found. A lower one may exist.", "stages": [{"saddle_between": "the reactants' complex and the product, by descents on the potential, whose saddle is like this one", "imaginary_mode_cm-1": "757i", "enthalpy_over_the_free_reactants_at_298_K_kJ_mol": {"ωB97M-V": 103.4, "PW6B95-D3(BJ)": 103.7, "PBE0-D3(BJ)": 98.6, "r²SCAN-D4": 96.9, "CCSD(T)": 113.4, "range": "16.5 kJ/mol, 16% of their mean size", "signs": "agree"}, "of_which_zero_point_kJ_mol": 2.6, "entropy_at_298_K_J_mol_K": -151.7, "parting": ["H–O 1.37 Å, order 0.33", "Si–O 1.83 Å, order 0.70"], "forming": ["H–O 1.09 Å, order 0.59", "Si–O 1.86 Å, order 0.80"], "charge_on_the_first_reactants_atoms_e": 0.03, "structure_Å": "O 0.00 0.00 0.00; H -0.89 0.14 -1.03; H -0.28 -0.01 0.92; O -1.71 4.98 -1.25; Si -3.03 4.09 -0.90; H -3.05 3.76 0.55; H -4.23 4.84 -1.30; O -3.01 2.67 -1.72; Si -2.13 1.69 -2.66; H -1.49 2.41 -3.78; H -2.99 0.58 -3.11; O -0.92 0.95 -1.76; Si 0.37 1.69 -0.69; H 0.10 2.30 0.64; H 1.73 1.32 -1.11; O 0.19 3.14 -1.58; Si -0.09 4.70 -1.25; H 0.45 5.06 0.08; H 0.50 5.55 -2.31"}]}], "rates": {"°C": [100, 200, 300, 400], "log10_rate_constant_cm3_per_molecule_and_s": {"ωB97M-V": [-28.6, -25.4, -23.3, -21.7], "PW6B95-D3(BJ)": [-28.7, -25.4, -23.3, -21.7], "PBE0-D3(BJ)": [-27.9, -24.9, -22.8, -21.3], "r²SCAN-D4": [-27.7, -24.7, -22.7, -21.2], "CCSD(T)": [-30.0, -26.5, -24.2, -22.5], "range": [2.3, 1.8, 1.5, 1.3]}, "ωB97M-V_log10_chance_per_collision": [-19.4, -16.2, -14.1, -12.6], "ωB97M-V_limited_at_300_°C_by": "a saddle", "ωB97M-V_tunnelling_factor_at_the_highest_saddle": [1.5, 1.3, 1.2, 1.1]}, "run_times": ["search over shapes, conformers and spins, with the learned potential OrbMol-v2, 3 runs (3 to 19 atoms): 13 to 122 s each on 4 vCPUs (Intel Xeon).", "ωB97X-D3(BJ) relaxations and vibrations, and single points in four functionals, in PySCF (3 atoms): 18 s on 4 vCPUs (AMD EPYC).", "ωB97X-D3(BJ) relaxations and vibrations, and single points in four functionals, in PySCF, 2 runs (16 to 19 atoms): 630 to 1,186 s each on 16 vCPUs (AMD EPYC).", "search for a reaction's path, with the learned potential OrbMol-v2, 2 runs (19 atoms): 519 to 562 s each on 16 vCPUs (AMD EPYC).", "ωB97X-D3(BJ) saddle search and vibrations, and single points in four functionals, in PySCF (19 atoms): 1,135 s on 16 vCPUs (AMD EPYC).", "CCSD(T) in a triple-zeta basis, and MP2 in that and a quadruple-zeta one, in PySCF, 3 runs (16 to 19 atoms): 2,410 to 5,450 s each on 32 vCPUs (AMD EPYC, Intel Xeon).", "CCSD(T) in a triple-zeta basis, and MP2 in that and a quadruple-zeta one, in PySCF (3 atoms): 5 s on 4 vCPUs (AMD EPYC)."]}